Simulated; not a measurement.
{"formula": "CaAu4As", "space_group": "F-43m", "property": "orbital make-up of the electronic states", "method": {"name": "r²SCAN, with Löwdin's projections of the states", "program": "our DFT code", "known_error": "In our tests on 61 crystals, our DFT code and VASP agreed within 0.05 eV on a centre and 1 point on a share nine times in ten, but another choice of orbitals often changes a share by 10 to 60% of itself, and typically moves a centre by 0.1 eV, or by 0.3 for an early metal's d and 0.7 for a metal's p."}, "notes": ["Our DFT code projects the states on free atoms' orbitals, made orthogonal by Löwdin's method, and our own script averages over energy, so counts and shares are approximate.", "A shell's centre is the mean energy of the middle 80% of its filled states, over all its element's atoms, and its marks are the means around their 10% and 90% points. Its count includes its share of the bonds, so a formally empty shell has one too.", "Energies are from the Fermi level, and states are counted down to −12 eV, or −17 for As 4s and As 4p. A shell may have gaps between its marks, so its centre is a mean and needn't be a level. Weight in a distant band can pull a mark far out, and the centre too.", "Densities of states are of both spins, and are converged to about 5%, except beside narrow peaks and in dips. Those at the Fermi level are averaged over about 0.1 eV, so beside a steep edge they take in its tail.", "The rest of the states lies in shells that aren't named, such as most elements' outer s, or in no orbital, as between the atoms. Most metals' empty p shells aren't projected on, so their neighbours' counts and shares take in part of that weight.", "The empty d shell of Ca is projected on for the shares, and not for the counts.", "The d shell of Ca is wide enough to take in part of the neighbours' states, so its weight at the Fermi level can be too high.", "These states are calculated without spin–orbit coupling, which would split Au 5d."], "structure": {"cell": {"a": 7.849}, "sites": [["Ca", "4a", 0, 0, 0], ["Au", "16e", 0.6252, 0.6252, 0.6252], ["As", "4c", 0.25, 0.25, 0.25]], "relaxed_in": "r²SCAN", "starting_structure": "a guess, made by putting other elements into another crystal's structure, and relaxing or resizing it with learned potentials"}, "values": {"filled_shells": {"Au 5d": {"electrons_per_atom": 9.8, "centre_eV": -4.22, "lower_mark_eV": -6.0, "upper_mark_eV": -2.4}, "As 4s": {"electrons_per_atom": 1.9, "centre_eV": -10.31, "lower_mark_eV": -11.0, "upper_mark_eV": -4.7}, "As 4p": {"electrons_per_atom": 4.0, "centre_eV": -2.26, "lower_mark_eV": -5.6, "upper_mark_eV": -0.4}}, "states_at_the_fermi_level_per_eV_per_atom": 0.4, "mean_states_per_eV_per_atom_in_ranges_from_the_fermi_level": {"−1.5 to 0 eV": 0.54, "−0.3 to 0 eV": 0.42, "0 to 0.3 eV": 0.34, "0 to 1.5 eV": 0.21}, "shares_at_the_fermi_level_percent": {"As 4p": 40, "Au 5d": 12, "Ca 3d": 8, "As 4s": 2, "the rest": 38}, "states_at_the_fermi_level_per_eV_per_atom_of_its_element": {"Ca 3d": 0.19, "Au 5d": 0.075, "As 4s": 0.053, "As 4p": 0.95}}, "ground_state": {"method": "r²SCAN", "program": "our DFT code", "energy_above_hull_meV_per_atom": 166, "magnetic_order": "none"}, "notes_on_the_results": {"notes": ["Within 1.5 eV of the Fermi level the density of states, per eV and atom and averaged over about 0.1 eV, is highest (0.95) at −0.75 eV. It stays above half of that from −1.18 to −0.58 eV. Within 1.5 eV of the Fermi level it is lowest (0.006) at +0.75 eV."]}, "run_times": {"this_property": ["Our DFT code, r²SCAN single point with density of states, 2 runs (6 atoms, 8×8×8 k-mesh, 15×15×15 k-mesh for the density of states): 56 s each on 4 vCPUs (Intel Xeon).", "Of these, the runs added for the analysis of the shells (methods run: r²SCAN) used 3.7 vCPU-minutes.", "Of these, the runs added for the analysis of the Fermi level (methods run: r²SCAN) used 3.7 vCPU-minutes.", "A calculation may also rest on runs that weren't added for it."]}}